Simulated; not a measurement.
{"reaction": "Si(CH3)3(N(CH3)2) + Si2H6 → CH3Si(CH3)2SiH3 + SiH3N(CH3)2", "what": "Silylation in the gas: N(CH3)2 on Si changes places with SiH3 on the Si of Si2H6.", "about": "One reaction of two uncharged molecules in the gas. The first is a precursor for atomic layer or chemical vapour deposition, a fragment of one or the product of its earlier exchanges, and the other a co-reactant, etchant, by-product or radical that it may meet. Such reactions run where doses overlap, and are only analogues of those on a surface. The reaction was listed by rule, so the same pair may react faster in another way, and its molecules may never have been made. Each is taken as a monomer, though some, such as BH3 and many of Al's, dimerise. Formulas show which atoms are joined, and no multiple bonds.", "method": {"program": "PySCF 2.15.1, in Gaussian basis sets with density fitting. Elements beyond Kr have scalar-relativistic core potentials, and lighter ones no relativity.", "search": "The learned potential OrbMol-v2 searched each molecule's shapes, conformers and spins. It sought the path from random guesses with the bonds half made, and by drawing the free molecules together, and followed each saddle down on both sides. Isomers of one complex are taken to interconvert freely.", "structures": "The lowest few forms of each molecule and the lowest path's saddles were relaxed in ωB97X-D3(BJ), in def2-TZVP with def2-SVP on C and H. So were that path's intermediates, and the reactants' complex and the deepest one where the potential binds them by over 34 kJ/mol, in one whole spin. That functional also gave the harmonic vibrations (by finite differences), the dipoles, the Mayer bond orders and the Hirshfeld charges, whose free atoms are spherical, spin-restricted Hartree–Fock ones.", "energies": "Single points on those structures in def2-TZVPD, with no counterpoise correction. ωB97M-V is the main method, and each molecule has the spin that is lowest in it. Open shells are unrestricted, and so is a singlet saddle, pair's complex or molecule with a partly filled d shell, where ωB97X-D3(BJ) finds that lower. Those states were tested for stability only in that functional, from which the others start. The d⁰ molecules of Cr, Ru and Os were tested too, unless a doubt says otherwise, but are taken as open shells only where all four functionals prefer that by 8 kJ/mol or more, since exact exchange favours it. Other singlet molecules are restricted and untested. r²SCAN has no exact exchange, and usually puts barriers too low. Spin–orbit coupling is left out, but for the levels of free O, OH and halogen atoms, which are from separate first-order PBE0 runs in our DFT code.", "CCSD(T)": "On restricted Hartree–Fock orbitals with a frozen core, in def2-TZVPP, plus MP2's change on going to def2-QZVPP. It isn't extrapolated to a complete basis. Transition metals' outer s and p shells, and the d shells of Ga to Br and In to I, are correlated in these valence bases with no counterpoise correction, which overbinds their saddles and complexes (by up to 26 kJ/mol, or 39%, in a few tests in MP2).", "thermal_terms": "Ideal gases at 1 bar, of rigid rotors with unscaled harmonic vibrations, each in one conformer. The entropy of modes under about 100 cm⁻¹ is damped by Grimme's formula. All the methods share these terms.", "rates": "Transition-state theory from the free reactants over each saddle, with Eckart's tunnelling. That is in series with their meeting, as hard spheres 5 Å across, and with the products' parting, by detailed balance with such a meeting (or for a single product, with its falling apart at kT/h). They're forward rates, in the limit of high pressure, with any complex in a steady state. An error of 10 kJ/mol changes one eightfold at 300 °C. The shared entropies' error can be tenfold too, and isn't in the spread."}, "known_errors": ["Against measurements on small molecules, ωB97M-V missed three of our five marks. Its reaction enthalpies are off by 7 kJ/mol on average (8%) in 27 cases with no transition metal, which passed, and by 20 (24%) in 14 with one, which missed. Its 16 rates of abstraction are off threefold on average, which passed. Its 12 other rates are off twentyfold, and their changes between like cases by 106%, which missed. The worst are its only two of transition metals: Ti(NMe2)4 with NH3 is ten million times too slow, for no known reason, and Fe(CO)4 with H2, which changes spin, 20,000 times too fast. Its 20 activation energies are off by 7 kJ/mol (42%), which missed. In that order CCSD(T), which lacks that Ti case, is off by 6%, 16%, elevenfold, eightfold and 21%. Four more cases have no calculated rate. Nearly all the rates are of silanes and germanes, and none is of Mo, W, Ru, Rh or Ir, nor of an exchange between centres, a silylation, an addition to an oxo or a transfer of O.", "In 47 random cases with a rate, most of them small, a separate search from other random starts gave one over ten times higher in 1 (2%), by 300,000 times, and over ten times lower in 2.", "DFT refines only the potential's lowest saddle for a stage, unless that fails. "], "molecules": {"Si(CH3)3(N(CH3)2)": {"spin": "singlet", "reacting_bonds": ["Si–N 1.74 Å, order 1.07"], "charges_e": ["Si +0.41"], "dipole_D": 0.31, "symmetry_number": 1}, "Si2H6": {"spin": "singlet", "reacting_bonds": ["Si–Si 2.33 Å, order 0.95"], "charges_e": ["Si +0.20"], "dipole_D": 0.0, "symmetry_number": 6}, "CH3Si(CH3)2SiH3": {"spin": "singlet", "reacting_bonds": ["Si–Si 2.33 Å, order 0.93"], "charges_e": ["Si +0.29"], "dipole_D": 1.33, "symmetry_number": 3}, "SiH3N(CH3)2": {"spin": "singlet", "reacting_bonds": ["Si–N 1.72 Å, order 1.11"], "charges_e": ["Si +0.34"], "dipole_D": 1.06, "symmetry_number": 1}}, "reaction_enthalpy_at_298_K_kJ_mol": {"ωB97M-V": 16.5, "PW6B95-D3(BJ)": 13.7, "PBE0-D3(BJ)": 13.9, "r²SCAN-D4": 16.0, "CCSD(T)": 16.3, "range": "2.8 kJ/mol, 18% of their mean size", "signs": "agree"}, "of_which_zero_point_kJ_mol": 1.8, "reaction_entropy_at_298_K_J_mol_K": 13.3, "ωB97M-V_reaction_free_energy_at_1_bar_kJ_mol": {"100 °C": 11.5, "200 °C": 10.1, "300 °C": 8.8, "400 °C": 7.5}, "paths": [{"whole_spin": "singlet", "tries": 128, "path": "The lowest found. A lower one may exist.", "stages": [{"saddle_between": "the reactants' complex and the products' complex, by descents in DFT", "imaginary_mode_cm-1": "122i", "enthalpy_over_the_free_reactants_at_298_K_kJ_mol": {"ωB97M-V": 170.6, "PW6B95-D3(BJ)": 165.3, "PBE0-D3(BJ)": 166.9, "r²SCAN-D4": 174.3, "range": "9.0 kJ/mol, 5% of their mean size", "signs": "agree"}, "of_which_zero_point_kJ_mol": 14.0, "entropy_at_298_K_J_mol_K": -205.3, "parting": ["Si–N 2.12 Å, order 0.48", "Si–Si 2.97 Å, order 0.18"], "forming": ["Si–Si 2.53 Å, order 0.76", "Si–N 1.80 Å, order 0.84"], "charge_on_the_first_reactants_atoms_e": 0.08, "structure_Å": "C 0.00 0.00 0.00; H 0.88 0.62 0.18; H -0.32 0.12 -1.05; H 0.26 -1.06 0.17; N -1.10 0.42 0.90; C -2.30 -0.40 0.62; H -2.08 -1.46 0.78; H -3.12 -0.10 1.29; H -2.62 -0.25 -0.42; Si -1.22 2.54 0.71; C -1.91 3.81 1.95; H -1.14 4.38 2.49; H -2.59 4.51 1.45; H -2.50 3.27 2.71; C -0.24 3.17 -0.78; H 0.86 3.14 -0.69; H -0.53 2.63 -1.70; H -0.53 4.23 -0.94; C -2.90 2.32 -0.21; H -3.74 2.00 0.42; H -3.15 3.33 -0.57; H -2.87 1.67 -1.10; Si 0.92 2.68 2.05; H 2.17 1.95 1.64; H 0.94 2.68 3.55; H 1.18 4.10 1.67; Si -0.62 0.21 2.63; H -1.42 1.12 3.47; H 0.83 0.21 2.86; H -1.07 -1.18 2.92"}]}], "rates": {"°C": [100, 200, 300, 400], "log10_rate_constant_cm3_per_molecule_and_s": {"ωB97M-V": [-41.0, -35.8, -32.4, -29.9], "PW6B95-D3(BJ)": [-40.3, -35.2, -31.9, -29.5], "PBE0-D3(BJ)": [-40.5, -35.4, -32.0, -29.6], "r²SCAN-D4": [-41.5, -36.2, -32.7, -30.2], "range": [1.2, 1.0, 0.8, 0.7]}, "ωB97M-V_log10_chance_per_collision": [-31.6, -26.4, -23.0, -20.6], "ωB97M-V_limited_at_300_°C_by": "a saddle", "ωB97M-V_tunnelling_factor_at_the_highest_saddle": [1.0, 1.0, 1.0, 1.0]}, "run_times": ["search over shapes, conformers and spins, with the learned potential OrbMol-v2, 4 runs (8 to 22 atoms): 16 to 74 s each on 4 vCPUs (AMD EPYC, Intel Xeon).", "ωB97X-D3(BJ) relaxations and vibrations, and single points in four functionals, in PySCF, 2 runs (17 to 22 atoms): 369 to 660 s each on 8 vCPUs (AMD EPYC).", "ωB97X-D3(BJ) relaxations and vibrations, and single points in four functionals, in PySCF, 2 runs (8 to 13 atoms): 60 to 245 s each on 4 vCPUs (AMD EPYC).", "search for a reaction's path, with the learned potential OrbMol-v2, 2 runs (30 atoms): 713 to 1,307 s each on 16 vCPUs (AMD EPYC, Intel Xeon).", "ωB97X-D3(BJ) saddle search and vibrations, and single points in four functionals, in PySCF (30 atoms): 4,823 s on 16 vCPUs (Intel Xeon).", "CCSD(T) in a triple-zeta basis, and MP2 in that and a quadruple-zeta one, in PySCF (22 atoms): 2,165 s on 32 vCPUs (AMD EPYC).", "CCSD(T) in a triple-zeta basis, and MP2 in that and a quadruple-zeta one, in PySCF (8 atoms): 59 s on 4 vCPUs (AMD EPYC).", "CCSD(T) in a triple-zeta basis, and MP2 in that and a quadruple-zeta one, in PySCF (17 atoms): 1,156 s on 16 vCPUs (AMD EPYC).", "CCSD(T) in a triple-zeta basis, and MP2 in that and a quadruple-zeta one, in PySCF (13 atoms): 349 s on 8 vCPUs (AMD EPYC)."]}